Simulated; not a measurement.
{"material": "I4/mmm Na₂HgO₂(001) on P4₂/mnm MgTa₂O₆(100)", "family": "junctions of semiconductors and insulators", "design": {"substrate": "MgTa2O6", "film": "Na2HgO2", "fit": 1}, "method": "One abrupt interface between two stoichiometric slabs in vacuum, at 0 K, with the film strained to the substrate. Indices are on the axes of each space group's standard setting. Each crystal was relaxed beforehand in r²SCAN+rVV10 in VASP. The learned potential PET-MAD ranked its faces and endings, and with D3 chose the arrangement, and but for magnetic metals and some other magnets set the film's thinning and inner displacements and each slab's far face, which DFT holds as they are. r²SCAN+rVV10 in our DFT code (PAW, 480 eV, dipole correction) relaxed up to 6 Å on each side of the interface, and the same atoms of each slab alone, for up to three pairs of endings. The values are those of the pair with the highest work of separation less the cost of its two cuts, which is the potential's less what the bare slabs gain in DFT. Band edges are those of the unstrained bulk crystals in HSE06, plus any spin–orbit shift from r²SCAN in VASP, lined up by the atoms' potentials in each slab's middle, and followed to the interface along any field there.", "check_against_measurements": {"summary": "The valence offsets were compared with published measurements on 103 pairs, whatever face was measured, and the conduction offsets on 40, many of them derived from measured gaps. They were 0.91 and 0.93 eV off (root mean square). Half of the valence offsets were within 0.38 eV, but 19 missed by over 1 eV, and the worst by 3.9 eV. Sorted afterwards, those with a face that is said to be made neutral by a partly filled plane, or with a warning of a field, did no better than predicting no change, and those with a gap of over 6 eV were about 1.2 eV off. The work and the dipole are unchecked. About a fifth of the library was added after this comparison: most of its magnets, ordered alloys and semimetals, every crystal of over 24 atoms, and those with Pr, Nd or a noble gas.", "properties": {"valence offset": {"bar": "missed, with a mean error in a change of 0.92 eV, against a bar of 0.35 and 1.76 for predicting no change", "least_change_taken_as_resolved": "0.95 eV"}, "conduction offset": {"bar": "missed, with a mean error in a change of 0.70 eV, against a bar of 0.35 and 1.42 for predicting no change", "least_change_taken_as_resolved": "0.95 eV"}}}, "known_limit": "Our DFT code often warns that a k-mesh, which is shifted off Γ, lacks the crystal's symmetry. For 107 bulk crystals with that warning, the HSE06 gaps were within 0.1 eV of VASP's. Its effect on the slabs is untested.", "warnings": ["Nothing tests how far the two crystals would react in time, or whether this interface could be grown. Other faces, endings or oxygen contents can give very different values."], "substrate": {"formula": "MgTa2O6", "space_group": "P4_2/mnm", "lattice_lengths_A": [4.706, 4.706, 9.176], "face": "(100)", "cells_in_the_ending": 1, "outer_planes_before_relaxing": "O₃, MgTa₂ at 1.0 Å, O₃ at 1.9 Å, O₃ at 2.4 Å", "on_the_relaxed_bare_face": "each element's outermost atom lies at a depth of 0.0 Å for O, 1.0 Å for Mg and 1.1 Å for Ta", "hse06_gap_eV": 4.44, "r2scan_rvv10_gap_without_spin_orbit_coupling_eV": 3.41, "spin_orbit_coupling_included": true, "bare_ionisation_energy_eV": 9.03, "bare_electron_affinity_eV": 4.58}, "film": {"formula": "Na2HgO2", "space_group": "I4/mmm", "lattice_lengths_A": [3.349, 3.349, 13.312], "face": "(001)", "cells_in_the_ending": 1, "outer_planes_before_relaxing": "Na, O at 0.4 Å, Hg at 2.4 Å", "on_the_relaxed_bare_face": "each element's outermost atom lies at a depth of 0.0 Å for Na, 0.3 Å for O and 2.3 Å for Hg", "note": "The lattice lengths are the unstrained crystal's, and the bare levels the strained film's.", "hse06_gap_eV": 2.79, "r2scan_rvv10_gap_without_spin_orbit_coupling_eV": 1.97, "spin_orbit_coupling_included": true, "bare_ionisation_energy_eV": 4.3, "bare_electron_affinity_eV": 1.51}, "fit": "4 cells of Na₂HgO₂(001) on 1 of MgTa₂O₆(100), with [1-10] along [010], in 43.2 Å² and 132 atoms; the film is strained by −0.6% and −3.1% in the plane and +0.7% along its normal", "values": {"valence_offset_eV": 3.48, "conduction_offset_eV": 1.83, "work_of_separation_J_per_m2": 0.31, "shortest_distance_across_A": 2.53, "interface_dipole_eV": -1.25, "alignment": "staggered (type II), with the lower conduction edge in MgTa₂O₆ and the higher valence edge in Na₂HgO₂"}, "standard_errors": {}, "definitions": {"valence_offset_eV": "The film's valence edge less the substrate's.", "conduction_offset_eV": "The film's conduction edge less the substrate's.", "work_of_separation_J_per_m2": "The energy to part the interface into two relaxed slabs, with the film still strained.", "shortest_distance_across_A": "The shortest distance between an atom of the substrate and one of the film.", "interface_dipole_eV": "How far joining raises the film's levels against the substrate's, from where a common vacuum level puts them."}, "search": ["the learned potential PET-MAD, with D3's dispersion, relaxed 32 placings, and has a work of separation of 0.55 J/m² for this one", "MgTa₂O₆ ends, before relaxing and in one cell of its face, in O₃, MgTa₂ at 1.0 Å, O₃ at 1.9 Å, O₃ at 2.4 Å", "Na₂HgO₂ ends, before relaxing and in one cell of its face, in Na, O at 0.4 Å, Hg at 2.4 Å"], "other_endings": [], "bonding": "shortest distance across 2.53 Å (Na–O, the film's atom first); contacts within 1.17 times their covalent radii and 0.7 Å of both atoms' shortest: Na–O 6.9 per nm² at 2.53–2.56 Å", "structure": {"cell_A": [[4.706, 0.0, 0.0], [0.0, 9.176, 0.0], [0.0, 0.0, 53.76]], "symbols": "O O O Mg Ta Ta O O O O O O Mg Ta Ta O O O O O O Mg Ta Ta O O O O O O Mg Ta Ta O O O O O O Mg Ta Ta O O O O O O Mg Ta Ta O O O O O O Mg Ta Ta O O O O O O Mg Ta Ta O O O Na O Hg O Na Na O Hg O Na Na O Hg O Na Na O Hg O Na Na O Hg O Na Na O Hg O Na Na O Hg O Na Na O Hg O Na Na O Hg O Na Na O Hg O Na Na O Hg O Na Na O Hg O Na", "substrate_atoms": 72, "positions_from_the_learned_potential_A": [[2.82, 6.27, 7.39], [2.83, 2.91, 7.39], [3.13, 9.18, 7.52], [2.35, 4.59, 8.36], [2.46, 1.53, 8.49], [2.46, 7.65, 8.49], [1.21, 9.17, 9.11], [1.24, 2.95, 9.35], [1.24, 6.23, 9.35], [3.69, 7.59, 9.9], [3.69, 1.59, 9.9], [3.74, 4.59, 9.94], [0.04, 9.17, 10.78], [0.01, 6.11, 10.81], [0.01, 3.07, 10.81], [0.9, 4.59, 11.7], [0.94, 1.61, 11.74], [0.94, 7.57, 11.75], [3.28, 6.2, 12.22], [3.28, 2.98, 12.22], [3.24, 0.0, 12.27], [2.35, 4.59, 13.16], [2.35, 1.54, 13.16], [2.35, 7.64, 13.16], [1.46, 0.0, 14.06], [1.4, 2.98, 14.11], [1.4, 6.19, 14.11], [3.76, 7.57, 14.57], [3.76, 1.6, 14.57], [3.81, 4.59, 14.62], [0.0, 0.0, 15.52], [0.0, 6.13, 15.52], [0.0, 3.05, 15.52], [0.9, 4.59, 16.41], [0.95, 1.6, 16.47], [0.95, 7.57, 16.47], [3.3, 6.19, 16.92], [3.3, 2.98, 16.92], [3.25, 0.0, 16.97], [2.35, 4.59, 17.87], [2.35, 1.54, 17.87], [2.35, 7.64, 17.87], [1.46, 0.0, 18.77], [1.4, 2.98, 18.82], [1.4, 6.19, 18.82], [3.76, 7.57, 19.27], [3.76, 1.6, 19.27], [3.81, 4.59, 19.33], [0.0, 0.0, 20.22], [0.0, 6.13, 20.22], [0.0, 3.05, 20.22], [0.87, 4.59, 21.15], [0.92, 1.6, 21.2], [0.92, 7.57, 21.2], [3.29, 6.19, 21.67], [3.29, 2.99, 21.67], [3.25, 0.0, 21.7], [2.38, 4.59, 22.59], [2.36, 1.52, 22.56], [2.36, 7.66, 22.56], [1.41, 0.0, 23.49], [1.35, 3.0, 23.52], [1.35, 6.18, 23.52], [3.61, 7.54, 24.04], [3.61, 1.64, 24.04], [3.57, 4.59, 24.29], [4.66, 0.0, 24.99], [0.09, 6.12, 24.89], [0.1, 3.05, 24.89], [0.8, 4.59, 25.86], [0.42, 1.69, 26.05], [0.4, 7.49, 26.06], [4.07, 6.95, 46.37], [1.72, 6.95, 46.04], [1.71, 6.95, 44.05], [1.71, 6.95, 42.06], [4.07, 6.95, 41.7], [1.71, 6.95, 39.76], [4.07, 6.95, 39.38], [4.06, 6.94, 37.38], [4.07, 6.95, 35.38], [1.71, 6.95, 35.0], [4.08, 6.94, 33.04], [1.72, 6.95, 32.73], [1.75, 6.93, 30.74], [1.79, 6.93, 28.77], [4.16, 6.98, 28.29], [4.07, 2.36, 46.37], [1.72, 2.36, 46.04], [1.71, 2.36, 44.05], [1.71, 2.36, 42.06], [4.07, 2.36, 41.7], [1.71, 2.36, 39.76], [4.07, 2.36, 39.38], [4.06, 2.36, 37.38], [4.07, 2.36, 35.38], [1.71, 2.36, 35.0], [4.08, 2.37, 33.05], [1.72, 2.36, 32.73], [1.75, 2.37, 30.74], [1.79, 2.37, 28.77], [4.17, 2.32, 28.29], [1.72, 0.07, 46.37], [4.08, 0.07, 46.04], [4.07, 0.06, 44.05], [4.07, 0.06, 42.06], [1.71, 0.06, 41.7], [4.07, 0.06, 39.76], [1.71, 0.06, 39.38], [1.71, 0.06, 37.38], [1.71, 0.06, 35.38], [4.07, 0.06, 35.0], [1.72, 0.06, 33.06], [4.07, 0.06, 32.7], [4.07, 0.06, 30.71], [4.07, 0.06, 28.73], [1.69, 0.07, 28.24], [1.72, 4.65, 46.37], [4.08, 4.65, 46.04], [4.07, 4.65, 44.05], [4.07, 4.65, 42.06], [1.71, 4.65, 41.7], [4.07, 4.65, 39.76], [1.71, 4.65, 39.38], [1.71, 4.65, 37.38], [1.71, 4.65, 35.38], [4.07, 4.65, 35.0], [1.72, 4.65, 33.03], [4.07, 4.65, 32.6], [4.08, 4.65, 30.6], [4.09, 4.65, 28.61], [1.72, 4.65, 28.16]], "relaxed_positions_A": [[2.82, 6.27, 7.39], [2.83, 2.91, 7.39], [3.13, 9.18, 7.52], [2.35, 4.59, 8.36], [2.46, 1.53, 8.49], [2.46, 7.65, 8.49], [1.21, 9.17, 9.11], [1.24, 2.95, 9.35], [1.24, 6.23, 9.35], [3.69, 7.59, 9.9], [3.69, 1.59, 9.9], [3.74, 4.59, 9.94], [0.04, 9.17, 10.78], [0.01, 6.11, 10.81], [0.01, 3.07, 10.81], [0.9, 4.59, 11.7], [0.94, 1.61, 11.74], [0.94, 7.57, 11.75], [3.28, 6.2, 12.22], [3.28, 2.98, 12.22], [3.24, 0.0, 12.27], [2.35, 4.59, 13.16], [2.35, 1.54, 13.16], [2.35, 7.64, 13.16], [1.46, 0.0, 14.06], [1.4, 2.98, 14.11], [1.4, 6.19, 14.11], [3.76, 7.57, 14.57], [3.76, 1.6, 14.57], [3.81, 4.59, 14.62], [0.0, 0.0, 15.52], [0.0, 6.13, 15.52], [0.0, 3.05, 15.52], [0.9, 4.59, 16.41], [0.95, 1.6, 16.47], [0.95, 7.57, 16.47], [3.3, 6.19, 16.92], [3.3, 2.98, 16.92], [3.25, 0.0, 16.97], [2.35, 4.59, 17.87], [2.35, 1.54, 17.87], [2.35, 7.64, 17.87], [1.46, 0.0, 18.77], [1.4, 2.98, 18.82], [1.4, 6.19, 18.82], [3.76, 7.57, 19.27], [3.76, 1.6, 19.27], [3.81, 4.59, 19.33], [0.0, 0.0, 20.22], [0.0, 6.13, 20.22], [0.0, 3.05, 20.22], [0.89, 4.59, 21.13], [0.93, 1.61, 21.18], [0.93, 7.57, 21.18], [3.3, 6.19, 21.66], [3.3, 2.99, 21.66], [3.25, 0.0, 21.7], [2.38, 4.59, 22.61], [2.36, 1.52, 22.57], [2.36, 7.66, 22.57], [1.4, 0.0, 23.47], [1.33, 2.99, 23.5], [1.33, 6.19, 23.51], [3.6, 7.54, 24.05], [3.6, 1.64, 24.05], [3.57, 4.59, 24.3], [4.67, 0.0, 25.0], [0.1, 6.12, 24.91], [0.1, 3.06, 24.9], [0.85, 4.59, 25.83], [0.44, 1.68, 26.04], [0.43, 7.5, 26.04], [4.09, 6.95, 46.37], [1.74, 6.95, 46.04], [1.73, 6.94, 44.04], [1.73, 6.94, 42.06], [4.08, 6.94, 41.69], [1.73, 6.94, 39.75], [4.08, 6.94, 39.37], [4.08, 6.94, 37.37], [4.08, 6.94, 35.37], [1.73, 6.94, 34.99], [4.09, 6.94, 33.04], [1.73, 6.94, 32.71], [1.77, 6.93, 30.73], [1.81, 6.93, 28.77], [4.18, 6.98, 28.32], [4.09, 2.36, 46.37], [1.74, 2.36, 46.04], [1.73, 2.36, 44.04], [1.73, 2.36, 42.06], [4.08, 2.36, 41.69], [1.73, 2.36, 39.75], [4.08, 2.36, 39.37], [4.08, 2.35, 37.37], [4.08, 2.36, 35.37], [1.73, 2.36, 34.99], [4.09, 2.36, 33.04], [1.73, 2.36, 32.71], [1.77, 2.37, 30.73], [1.8, 2.36, 28.76], [4.18, 2.31, 28.32], [1.73, 0.06, 46.37], [4.09, 0.06, 46.04], [4.08, 0.06, 44.04], [4.08, 0.06, 42.06], [1.73, 0.06, 41.69], [4.08, 0.06, 39.75], [1.73, 0.06, 39.37], [1.73, 0.06, 37.37], [1.73, 0.06, 35.37], [4.08, 0.06, 34.99], [1.73, 0.06, 33.06], [4.08, 0.06, 32.66], [4.09, 0.06, 30.68], [4.1, 0.06, 28.7], [1.72, 0.06, 28.28], [1.73, 4.65, 46.37], [4.09, 4.65, 46.04], [4.08, 4.65, 44.04], [4.08, 4.65, 42.06], [1.73, 4.65, 41.69], [4.08, 4.65, 39.75], [1.73, 4.65, 39.37], [1.73, 4.65, 37.37], [1.73, 4.65, 35.37], [4.08, 4.65, 34.99], [1.73, 4.65, 33.03], [4.08, 4.65, 32.54], [4.09, 4.65, 30.55], [4.12, 4.65, 28.56], [1.75, 4.65, 28.2]], "largest_force_eV_per_A": 0.041}, "run_times": ["structure search with the learned potential PET-MAD and D3 (132 atoms): 234 s on 16 vCPUs (Intel Xeon).", "r²SCAN+rVV10 potentials and edges of a bulk crystal in our DFT code, 2 runs (5 to 18 atoms): 4 to 7 s each on 16 vCPUs (AMD EPYC).", "HSE06 band edges of a bulk crystal in our DFT code, 2 runs (5 to 18 atoms): 7 to 15 s each on 16 vCPUs (AMD EPYC, Intel Xeon).", "r²SCAN+rVV10 relaxation of a slab in our DFT code, 3 runs (60 to 132 atoms): 71 to 407 s each on 16 vCPUs (AMD EPYC, Intel Xeon).", "r²SCAN+rVV10 single point of a slab in our DFT code, 3 runs (60 to 132 atoms): 28 to 211 s each on 16 vCPUs (AMD EPYC, Intel Xeon)."]}